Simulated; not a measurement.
{"material": "I4₁md TaP(001) on Pnma Sb₂Se₃(100)", "family": "metals on semiconductors and insulators", "design": {"substrate": "Sb2Se3", "film": "TaP", "fit": 1}, "method": "One abrupt interface between two stoichiometric slabs in vacuum, at 0 K, with the film strained to the substrate. The bulk runs that line the slabs up are on that build too, but HSE06's edges are from an earlier one, and keep the places that they have there against the middle of r²SCAN+rVV10's gap. Indices are on the axes of each space group's standard setting. Each crystal was relaxed beforehand in r²SCAN+rVV10 in VASP. The learned potential PET-MAD ranked its faces and endings, and with D3 chose the arrangement, and but for magnetic metals and some other magnets set the film's thinning and inner displacements and each slab's far face, which DFT holds as they are. On earlier builds of our DFT code (PAW, 480 eV, dipole correction), r²SCAN+rVV10 first relaxed up to 6 Å on each side of the interface, and the same atoms of each slab alone, for up to three pairs of endings. The reported pair is the one that then had the highest work of separation less the cost of its two cuts, which is the potential's less what the bare slabs gain in DFT. The (001) of TaP is cut with its metal outermost. Wherever its bare slab's outer plane isn't yet wholly of P, the method starts that slab again with its outer bilayer slid and turned over, so that each Ta lies over an atom of P in the next bilayer, and each P over one of Ta. The film is then joined to the substrate again. PET-MAD, with D3, tries 48 placings of the two relaxed slabs as rigid bodies, and r²SCAN+rVV10 relaxes the best. That cell ends 0.83 J/m² above the first, so the first is reported. In the reported joined cell, TaP's outer plane is still wholly of Ta. The other bare slab is the search's own, and may not be its lowest. Band edges are those of the unstrained bulk crystals in HSE06, plus any spin–orbit shift, lined up by the atoms' potentials in each slab's middle, and followed to the interface along any field there. The spin–orbit shifts of Sb₂Se₃ are from r²SCAN in VASP.", "check_against_measurements": {"summary": "The barriers were compared with published measurements on 249 pairs, whatever face was measured and with a pair's two barriers related by its measured gap, and were 0.45 eV off for electrons and 0.53 for holes (root mean square), with the largest misses on wide gaps. Their differences between two substrates under one metal beat predicting none, though for electrons only narrowly without the gaps of over 5 eV, but those between two metals on one substrate didn't: they were 0.44 eV off against 0.38, though 70% of those measured at 0.2 eV or more had the right sign. The works were compared with those of 62 pairs, mostly from liquid drops on ceramics or glass and then raised by 28% (the median by which the solid metals' calculated surface energies exceed their liquids' measured surface tensions), and were 0.76 J/m² too high on average, most of all on nitrides, SiC and diamond, and their differences were worse than predicting none (1.04 against 0.54 J/m²). The dipole is unchecked. Where two metals' barriers were calculated to differ by 0.65 eV or more, the measured difference was typically a third of that, so a ranking of metals is the calculation's, and may not hold in real contacts. The 25 electron barriers that were calculated at 0.6 eV or less, with 1.5 eV or more for holes, were 0.5 eV too low on average. About a fifth of the library was added after this comparison: most of its magnets, ordered alloys and semimetals, every crystal of over 24 atoms, and those with Pr, Nd or a noble gas. Eleven electron barriers with those metals, seven of them Cr's, were then 0.77 eV off, or 0.43 without Cr on BN, which was 2.2 eV too low. Three more were stopped unfinished.", "properties": {"electron barrier": {"bar": "missed, with an error in a change of substrate of 0.63 eV, against a bar of 0.40 and 1.31 for predicting no change", "least_change_taken_as_resolved": "0.65 eV"}, "hole barrier": {"bar": "missed, with an error in a change of substrate of 0.80 eV, against a bar of 0.40 and 1.71 for predicting no change", "least_change_taken_as_resolved": "0.8 eV"}}, "failed": {"a barrier's change between two metals on one substrate": "an error of 0.44 eV, against a bar of 0.40 and 0.38 for predicting no change", "work of separation": "an error in a change of 1.04 J/m², against a bar of 0.45 and 0.54 for predicting no change"}}, "known_limit": "Against measurements of liquid metals on crystals with a gap, this method's works of separation did worse than predicting no change. They are those of ideal, clean faces, and can be many times the measured ones, above all on diamond, SiC and nitrides.", "warnings": ["Nothing tests how far the two crystals would react in time, or whether this interface could be grown. Other faces, endings or oxygen contents can give very different values."], "caution": "Some of these results are doubtful; see the notes after them.", "substrate": {"formula": "Sb2Se3", "space_group": "Pnma", "lattice_lengths_A": [11.993, 3.991, 11.636], "face": "(100)", "cells_in_the_ending": 1, "outer_planes_before_relaxing": "Se, SbSe at 0.9 Å, SbSe at 2.0 Å, SbSe at 3.0 Å", "on_the_relaxed_bare_face": "each element's outermost atom lies at a depth of 0.0 Å for Se and 0.9 Å for Sb", "hse06_gap_eV": 1.34, "r2scan_rvv10_gap_without_spin_orbit_coupling_eV": 1.12, "spin_orbit_coupling_included": true, "bare_ionisation_energy_eV": 5.47, "bare_electron_affinity_eV": 4.13}, "film": {"formula": "TaP", "space_group": "I4_1md", "lattice_lengths_A": [3.318, 3.318, 11.35], "face": "(001)", "cells_in_the_ending": 1, "outer_planes_before_relaxing": "Ta, P at 0.9 Å, Ta at 2.8 Å", "on_the_relaxed_bare_face": "each element's outermost atom lies at a depth of 0.0 Å for P and 0.9 Å for Ta", "note": "The lattice lengths are the unstrained crystal's, and the bare levels the strained film's.", "bare_work_function_eV": 4.44}, "fit": "13 cells of TaP(001) on 3 of Sb₂Se₃(100), with [320] along [001], in 139.3 Å² and 250 atoms; the film is strained by +0.1% and −2.7% in the plane and +1.5% along its normal", "values": {"electron_barrier_eV": 0.8, "hole_barrier_eV": 0.54, "work_of_separation_J_per_m2": 1.2, "shortest_distance_across_A": 2.5, "interface_dipole_eV": -0.49}, "standard_errors": {}, "definitions": {"electron_barrier_eV": "The substrate's conduction edge less the Fermi level.", "hole_barrier_eV": "The Fermi level less the substrate's valence edge.", "work_of_separation_J_per_m2": "The energy to part the interface into two relaxed slabs, with the film still strained.", "shortest_distance_across_A": "The shortest distance between an atom of the substrate and one of the film.", "interface_dipole_eV": "How far joining raises the film's levels against the substrate's, from where a common vacuum level puts them."}, "search": ["the learned potential PET-MAD, with D3's dispersion, relaxed 32 placings, and has a work of separation of 2.84 J/m² for this one, against its own bare slabs", "Sb₂Se₃ ends, before relaxing and in one cell of its face, in Se, SbSe at 0.9 Å, SbSe at 2.0 Å, SbSe at 3.0 Å", "TaP ends, before relaxing and in one cell of its face, in Ta, P at 0.9 Å, Ta at 2.8 Å"], "other_endings": [], "bonding": "shortest distance across 2.50 Å (Ta–Se, the film's atom first); contacts within 1.17 times their covalent radii and 0.7 Å of both atoms' shortest: Ta–Se 12.9 per nm² at 2.50–2.87 Å, Ta–Sb 7.2 per nm² at 2.77–3.07 Å, P–Sb 0.7 per nm² at 2.85 Å", "structure": {"cell_A": [[0.0, 11.636, 0.0], [-11.974, 0.0, 0.0], [0.0, 0.0, 50.4]], "symbols": "Se Sb Se Se Sb Sb Se Se Sb Se Se Sb Se Se Sb Sb Se Se Sb Se Se Sb Se Se Sb Sb Se Se Sb Se Se Sb Se Se Sb Sb Se Se Sb Se Se Sb Se Se Sb Sb Se Se Sb Se Se Sb Se Se Sb Sb Se Se Sb Se Se Sb Se Se Sb Sb Se Se Sb Se Se Sb Se Se Sb Sb Se Se Sb Se Se Sb Se Se Sb Sb Se Se Sb Se Se Sb Se Se Sb Sb Se Se Sb Se Se Sb Se Se Sb Sb Se Se Sb Se Se Sb Se Se Sb Sb Se Se Sb Se P Ta P Ta P Ta P Ta P Ta P Ta P Ta P Ta P Ta P Ta P Ta P Ta P Ta P Ta P Ta P Ta P Ta P Ta P Ta P Ta P Ta P Ta P Ta P Ta P Ta P Ta P Ta P Ta P Ta P Ta P Ta P Ta P Ta P Ta P Ta P Ta P Ta P Ta P Ta P Ta P Ta P Ta P Ta P Ta P Ta P Ta P Ta P Ta P Ta P Ta P Ta P Ta P Ta P Ta P Ta P Ta P Ta P Ta P Ta P Ta P Ta P Ta P Ta P Ta P Ta", "substrate_atoms": 120, "positions_from_the_learned_potential_A": [[-6.99, 2.22, 6.56], [-5.0, 0.53, 7.43], [-5.0, 5.28, 7.38], [-6.99, 10.08, 8.56], [-6.99, 4.04, 8.62], [-4.99, 7.88, 9.54], [-4.99, 1.49, 9.81], [-6.99, 6.42, 10.64], [-6.99, 11.21, 10.88], [-4.99, 9.39, 11.71], [-6.99, 3.57, 12.66], [-4.99, 5.38, 13.44], [-4.99, 0.63, 13.65], [-6.99, 7.3, 14.54], [-6.99, 2.0, 14.82], [-4.99, 9.64, 15.54], [-4.99, 4.33, 15.82], [-6.99, 11.0, 16.71], [-6.99, 6.26, 16.93], [-4.99, 8.07, 17.71], [-6.99, 2.25, 18.66], [-4.99, 0.44, 19.44], [-4.99, 5.18, 19.65], [-6.99, 10.15, 20.54], [-6.99, 3.82, 20.82], [-4.99, 7.81, 21.54], [-4.99, 1.49, 21.82], [-6.99, 6.45, 22.71], [-6.99, 11.2, 22.92], [-4.99, 9.39, 23.7], [-7.1, 3.55, 24.48], [-4.98, 5.47, 25.63], [-5.12, 0.43, 25.79], [-6.96, 6.92, 26.98], [-7.12, 2.21, 26.65], [-2.43, 10.89, 28.95], [-4.96, 3.94, 27.85], [-6.87, 0.75, 29.44], [-7.14, 6.16, 29.61], [-5.21, 9.16, 29.73], [-3.0, 2.22, 6.56], [-1.01, 0.53, 7.43], [-1.0, 5.28, 7.38], [-2.99, 10.08, 8.56], [-3.0, 4.04, 8.62], [-1.0, 7.88, 9.54], [-1.0, 1.49, 9.81], [-3.0, 6.42, 10.64], [-3.0, 11.21, 10.88], [-1.0, 9.39, 11.71], [-2.99, 3.57, 12.66], [-1.0, 5.38, 13.44], [-1.0, 0.63, 13.65], [-2.99, 7.3, 14.54], [-2.99, 2.0, 14.82], [-1.0, 9.64, 15.54], [-1.0, 4.33, 15.82], [-2.99, 11.0, 16.71], [-2.99, 6.26, 16.93], [-1.0, 8.07, 17.71], [-2.99, 2.25, 18.66], [-1.0, 0.44, 19.44], [-1.0, 5.18, 19.65], [-2.99, 10.15, 20.54], [-2.99, 3.82, 20.82], [-1.0, 7.81, 21.54], [-1.0, 1.49, 21.82], [-2.99, 6.45, 22.71], [-2.99, 11.2, 22.92], [-1.0, 9.39, 23.7], [-3.01, 3.51, 24.41], [-0.85, 5.0, 25.42], [-0.9, 0.49, 25.66], [-3.01, 6.86, 26.76], [-3.23, 2.02, 26.51], [-11.91, 10.69, 27.58], [-0.38, 4.16, 29.4], [-2.43, 1.85, 29.49], [-3.41, 5.92, 29.14], [-1.67, 8.22, 29.42], [-10.98, 2.22, 6.56], [-8.99, 0.53, 7.43], [-8.99, 5.28, 7.38], [-10.98, 10.08, 8.56], [-10.98, 4.04, 8.62], [-8.99, 7.88, 9.54], [-8.98, 1.49, 9.81], [-10.98, 6.42, 10.64], [-10.98, 11.21, 10.88], [-8.98, 9.39, 11.71], [-10.98, 3.57, 12.66], [-8.98, 5.38, 13.44], [-8.98, 0.63, 13.65], [-10.98, 7.3, 14.54], [-10.98, 2.0, 14.82], [-8.98, 9.64, 15.54], [-8.98, 4.33, 15.82], [-10.98, 11.0, 16.71], [-10.98, 6.26, 16.93], [-8.98, 8.07, 17.71], [-10.98, 2.25, 18.66], [-8.98, 0.44, 19.44], [-8.98, 5.18, 19.65], [-10.98, 10.15, 20.54], [-10.98, 3.82, 20.82], [-8.98, 7.81, 21.54], [-8.98, 1.49, 21.82], [-10.98, 6.45, 22.71], [-10.98, 11.2, 22.92], [-8.98, 9.39, 23.7], [-10.82, 3.51, 24.31], [-8.88, 5.47, 25.54], [-9.01, 0.28, 26.22], [-10.99, 7.08, 26.82], [-11.39, 2.75, 26.71], [-7.45, 10.45, 27.67], [-9.11, 4.02, 27.68], [-10.88, 0.79, 29.67], [-10.89, 6.36, 29.26], [-9.11, 9.29, 29.35], [-11.68, 5.42, 43.84], [-9.37, 5.86, 42.89], [-10.3, 4.52, 40.95], [-10.76, 6.76, 39.96], [-9.37, 5.87, 38.08], [-11.68, 5.42, 37.11], [-10.77, 6.77, 35.2], [-10.28, 4.52, 34.23], [-11.66, 5.42, 32.36], [-1.96, 4.96, 31.39], [-0.63, 9.89, 43.84], [-10.3, 10.34, 42.89], [-11.22, 9.0, 40.95], [-11.68, 11.23, 39.96], [-10.29, 10.34, 38.08], [-0.62, 9.9, 37.11], [-11.69, 11.24, 35.2], [-11.22, 9.02, 34.21], [-0.61, 9.92, 32.27], [-3.0, 9.41, 31.39], [-2.47, 7.21, 43.84], [-0.16, 7.65, 42.89], [-1.08, 6.31, 40.95], [-1.55, 8.55, 39.96], [-0.16, 7.66, 38.08], [-2.47, 7.21, 37.11], [-1.53, 8.56, 35.19], [-1.09, 6.32, 34.23], [-2.5, 7.18, 32.34], [-4.87, 6.86, 31.36], [-1.55, 2.73, 43.84], [-11.22, 3.18, 42.89], [-0.16, 1.84, 40.95], [-0.62, 4.07, 39.96], [-11.22, 3.18, 38.08], [-1.55, 2.73, 37.11], [-0.62, 4.1, 35.21], [-0.18, 1.86, 34.29], [-1.53, 2.75, 32.39], [-3.84, 2.31, 31.53], [-3.39, 0.05, 43.84], [-1.08, 0.49, 42.89], [-2.01, 10.79, 40.95], [-2.47, 1.39, 39.96], [-1.08, 0.5, 38.08], [-3.39, 0.05, 37.11], [-2.48, 1.39, 35.2], [-2.0, 10.79, 34.19], [-3.4, 0.05, 32.31], [-5.71, 11.17, 31.49], [-5.23, 9.0, 43.84], [-2.93, 9.44, 42.89], [-3.85, 8.1, 40.95], [-4.31, 10.34, 39.96], [-2.93, 9.45, 38.08], [-5.23, 9.0, 37.11], [-4.29, 10.34, 35.21], [-3.83, 8.08, 34.29], [-5.23, 8.99, 32.52], [-7.47, 8.52, 31.35], [-7.07, 6.31, 43.84], [-4.77, 6.76, 42.89], [-5.69, 5.42, 40.95], [-6.15, 7.65, 39.96], [-4.77, 6.76, 38.08], [-7.07, 6.31, 37.11], [-6.16, 7.65, 35.22], [-5.66, 5.42, 34.26], [-7.06, 6.33, 32.46], [-9.3, 5.87, 31.5], [-4.31, 4.52, 43.84], [-2.01, 4.97, 42.89], [-2.93, 3.63, 40.95], [-3.39, 5.86, 39.96], [-2.0, 4.97, 38.08], [-4.31, 4.52, 37.11], [-3.37, 5.85, 35.22], [-2.93, 3.64, 34.23], [-4.28, 4.58, 32.29], [-6.58, 4.11, 31.54], [-6.15, 1.84, 43.84], [-3.85, 2.28, 42.89], [-4.77, 0.94, 40.95], [-5.23, 3.18, 39.96], [-3.85, 2.29, 38.08], [-6.15, 1.84, 37.11], [-5.23, 3.17, 35.2], [-4.77, 0.93, 34.23], [-6.17, 1.83, 32.32], [-8.48, 1.34, 31.44], [-7.99, 10.79, 43.84], [-5.69, 11.23, 42.89], [-6.61, 9.89, 40.95], [-7.07, 0.49, 39.96], [-5.69, 11.24, 38.08], [-7.99, 10.79, 37.11], [-7.06, 0.51, 35.21], [-6.64, 9.91, 34.29], [-8.0, 10.77, 32.35], [-10.27, 10.41, 31.42], [-9.84, 8.1, 43.84], [-7.53, 8.55, 42.89], [-8.45, 7.21, 40.95], [-8.91, 9.44, 39.96], [-7.53, 8.55, 38.08], [-9.84, 8.1, 37.11], [-8.94, 9.45, 35.22], [-8.47, 7.23, 34.26], [-9.84, 8.12, 32.31], [-0.2, 7.65, 31.44], [-8.92, 3.63, 43.84], [-6.61, 4.07, 42.89], [-7.53, 2.73, 40.95], [-7.99, 4.97, 39.96], [-6.61, 4.08, 38.08], [-8.91, 3.63, 37.11], [-7.99, 4.97, 35.2], [-7.54, 2.74, 34.22], [-8.9, 3.61, 32.28], [-11.21, 3.14, 31.49], [-10.76, 0.94, 43.84], [-8.45, 1.39, 42.89], [-9.38, 0.05, 40.95], [-9.84, 2.28, 39.96], [-8.45, 1.39, 38.08], [-10.76, 0.94, 37.11], [-9.83, 2.29, 35.21], [-9.35, 0.04, 34.27], [-10.76, 0.95, 32.49], [-1.04, 0.56, 31.37]], "relaxed_positions_A": [[-6.99, 2.22, 6.56], [-5.0, 0.53, 7.43], [-5.0, 5.28, 7.38], [-6.99, 10.08, 8.56], [-6.99, 4.04, 8.62], [-4.99, 7.88, 9.54], [-4.99, 1.49, 9.81], [-6.99, 6.42, 10.64], [-6.99, 11.21, 10.88], [-4.99, 9.39, 11.71], [-6.99, 3.57, 12.66], [-4.99, 5.38, 13.44], [-4.99, 0.63, 13.65], [-6.99, 7.3, 14.54], [-6.99, 2.0, 14.82], [-4.99, 9.64, 15.54], [-4.99, 4.33, 15.82], [-6.99, 11.0, 16.71], [-6.99, 6.26, 16.93], [-4.99, 8.07, 17.71], [-6.99, 2.25, 18.66], [-4.99, 0.44, 19.44], [-4.99, 5.18, 19.65], [-6.99, 10.15, 20.54], [-6.99, 3.82, 20.82], [-4.99, 7.81, 21.54], [-4.99, 1.49, 21.82], [-6.99, 6.45, 22.71], [-6.99, 11.2, 22.92], [-4.99, 9.39, 23.7], [-7.12, 3.58, 24.43], [-4.93, 5.41, 25.59], [-5.16, 0.37, 25.81], [-7.07, 6.95, 27.05], [-7.15, 2.21, 26.56], [-2.38, 10.95, 28.98], [-5.06, 3.98, 27.88], [-6.81, 0.9, 29.44], [-7.16, 6.23, 29.65], [-5.2, 9.24, 29.73], [-3.0, 2.22, 6.56], [-1.01, 0.53, 7.43], [-1.0, 5.28, 7.38], [-2.99, 10.08, 8.56], [-3.0, 4.04, 8.62], [-1.0, 7.88, 9.54], [-1.0, 1.49, 9.81], [-3.0, 6.42, 10.64], [-3.0, 11.21, 10.88], [-1.0, 9.39, 11.71], [-2.99, 3.57, 12.66], [-1.0, 5.38, 13.44], [-1.0, 0.63, 13.65], [-2.99, 7.3, 14.54], [-2.99, 2.0, 14.82], [-1.0, 9.64, 15.54], [-1.0, 4.33, 15.82], [-2.99, 11.0, 16.71], [-2.99, 6.26, 16.93], [-1.0, 8.07, 17.71], [-2.99, 2.25, 18.66], [-1.0, 0.44, 19.44], [-1.0, 5.18, 19.65], [-2.99, 10.15, 20.54], [-2.99, 3.82, 20.82], [-1.0, 7.81, 21.54], [-1.0, 1.49, 21.82], [-2.99, 6.45, 22.71], [-2.99, 11.2, 22.92], [-1.0, 9.39, 23.7], [-3.09, 3.5, 24.44], [-0.86, 4.89, 25.45], [-1.1, 0.48, 25.56], [-3.01, 6.83, 26.79], [-3.25, 1.95, 26.53], [-12.14, 10.5, 27.38], [-0.39, 4.2, 29.35], [-2.46, 1.95, 29.53], [-3.51, 5.83, 29.1], [-1.6, 8.19, 29.44], [-10.98, 2.22, 6.56], [-8.99, 0.53, 7.43], [-8.99, 5.28, 7.38], [-10.98, 10.08, 8.56], [-10.98, 4.04, 8.62], [-8.99, 7.88, 9.54], [-8.98, 1.49, 9.81], [-10.98, 6.42, 10.64], [-10.98, 11.21, 10.88], [-8.98, 9.39, 11.71], [-10.98, 3.57, 12.66], [-8.98, 5.38, 13.44], [-8.98, 0.63, 13.65], [-10.98, 7.3, 14.54], [-10.98, 2.0, 14.82], [-8.98, 9.64, 15.54], [-8.98, 4.33, 15.82], [-10.98, 11.0, 16.71], [-10.98, 6.26, 16.93], [-8.98, 8.07, 17.71], [-10.98, 2.25, 18.66], [-8.98, 0.44, 19.44], [-8.98, 5.18, 19.65], [-10.98, 10.15, 20.54], [-10.98, 3.82, 20.82], [-8.98, 7.81, 21.54], [-8.98, 1.49, 21.82], [-10.98, 6.45, 22.71], [-10.98, 11.2, 22.92], [-8.98, 9.39, 23.7], [-10.87, 3.44, 24.29], [-8.92, 5.52, 25.58], [-8.97, 0.27, 26.19], [-11.04, 7.02, 26.84], [-11.37, 2.59, 26.67], [-7.39, 10.5, 27.74], [-9.16, 3.94, 27.64], [-10.68, 1.01, 29.76], [-10.84, 6.29, 29.27], [-9.14, 9.34, 29.37], [-11.65, 5.49, 43.93], [-9.35, 5.93, 42.99], [-10.27, 4.59, 41.04], [-10.73, 6.83, 40.05], [-9.35, 5.94, 38.17], [-11.65, 5.49, 37.2], [-10.74, 6.84, 35.28], [-10.27, 4.59, 34.31], [-11.64, 5.49, 32.39], [-1.93, 5.01, 31.36], [-0.6, 9.96, 43.93], [-10.27, 10.41, 42.99], [-11.19, 9.07, 41.04], [-11.65, 11.3, 40.05], [-10.27, 10.41, 38.17], [-0.6, 9.96, 37.2], [-11.66, 11.3, 35.3], [-11.19, 9.09, 34.28], [-0.58, 10.0, 32.34], [-2.98, 9.48, 31.39], [-2.44, 7.28, 43.93], [-0.13, 7.72, 42.99], [-1.06, 6.38, 41.04], [-1.52, 8.62, 40.05], [-0.13, 7.73, 38.17], [-2.44, 7.28, 37.2], [-1.5, 8.63, 35.28], [-1.06, 6.39, 34.28], [-2.46, 7.25, 32.38], [-4.85, 6.95, 31.37], [-1.52, 2.8, 43.93], [-11.19, 3.25, 42.99], [-0.14, 1.91, 41.04], [-0.6, 4.14, 40.05], [-11.19, 3.25, 38.17], [-1.52, 2.8, 37.2], [-0.6, 4.17, 35.29], [-0.15, 1.93, 34.36], [-1.49, 2.81, 32.43], [-3.84, 2.38, 31.56], [-3.36, 0.12, 43.93], [-1.06, 0.56, 42.99], [-1.98, 10.86, 41.04], [-2.44, 1.46, 40.05], [-1.06, 0.57, 38.17], [-3.36, 0.12, 37.2], [-2.45, 1.46, 35.28], [-1.98, 10.86, 34.28], [-3.37, 0.11, 32.36], [-5.67, 11.25, 31.48], [-5.2, 9.07, 43.93], [-2.9, 9.51, 42.99], [-3.82, 8.17, 41.04], [-4.28, 10.41, 40.05], [-2.9, 9.52, 38.17], [-5.2, 9.07, 37.2], [-4.27, 10.41, 35.29], [-3.8, 8.16, 34.35], [-5.2, 9.07, 32.55], [-7.44, 8.6, 31.4], [-7.05, 6.38, 43.93], [-4.74, 6.83, 42.99], [-5.66, 5.49, 41.04], [-6.12, 7.72, 40.05], [-4.74, 6.83, 38.17], [-7.04, 6.38, 37.2], [-6.12, 7.72, 35.31], [-5.64, 5.49, 34.31], [-7.03, 6.4, 32.49], [-9.29, 5.93, 31.55], [-4.28, 4.59, 43.93], [-1.98, 5.04, 42.99], [-2.9, 3.7, 41.04], [-3.36, 5.93, 40.05], [-1.98, 5.04, 38.17], [-4.28, 4.59, 37.2], [-3.35, 5.93, 35.29], [-2.91, 3.71, 34.29], [-4.26, 4.66, 32.35], [-6.57, 4.15, 31.55], [-6.12, 1.91, 43.93], [-3.82, 2.35, 42.99], [-4.74, 1.01, 41.04], [-5.2, 3.25, 40.05], [-3.82, 2.36, 38.17], [-6.12, 1.91, 37.2], [-5.2, 3.24, 35.28], [-4.74, 1.01, 34.29], [-6.16, 1.88, 32.37], [-8.49, 1.45, 31.45], [-7.97, 10.86, 43.93], [-5.66, 11.3, 42.99], [-6.58, 9.96, 41.04], [-7.04, 0.56, 40.05], [-5.66, 11.31, 38.17], [-7.96, 10.86, 37.2], [-7.03, 0.58, 35.3], [-6.6, 9.97, 34.35], [-7.98, 10.86, 32.42], [-10.27, 10.49, 31.46], [-9.81, 8.17, 43.93], [-7.5, 8.62, 42.99], [-8.43, 7.28, 41.04], [-8.89, 9.51, 40.05], [-7.5, 8.62, 38.17], [-9.81, 8.17, 37.2], [-8.9, 9.51, 35.3], [-8.44, 7.29, 34.32], [-9.79, 8.19, 32.37], [-0.14, 7.73, 31.46], [-8.89, 3.7, 43.93], [-6.58, 4.14, 42.99], [-7.5, 2.8, 41.04], [-7.97, 5.04, 40.05], [-6.58, 4.15, 38.17], [-8.89, 3.7, 37.2], [-7.96, 5.04, 35.29], [-7.5, 2.8, 34.31], [-8.88, 3.68, 32.41], [-11.15, 3.19, 31.47], [-10.73, 1.01, 43.93], [-8.42, 1.46, 42.99], [-9.35, 0.12, 41.04], [-9.81, 2.35, 40.05], [-8.42, 1.46, 38.17], [-10.73, 1.01, 37.2], [-9.8, 2.36, 35.3], [-9.33, 0.11, 34.35], [-10.74, 1.01, 32.56], [-0.98, 0.61, 31.39]], "largest_force_eV_per_A": 0.078}, "notes_on_the_results": {"warnings": ["TaP has few states at its Fermi level, which its faces, strain or doping can therefore move, and it's calculated without spin–orbit coupling.", "The joined cell has rearranged, moving an atom of Sb in Sb₂Se₃ by 3.3 Å, and another search could end elsewhere.", "The crystals have begun to react or mix, and the values include that. These atoms have lost at least half of their shortest bonds to their own crystal, and are bonded to the other: 1 Sb of Sb₂Se₃ (from Se to P) and 2 Se of Sb₂Se₃ (from Sb to Ta).", "Alone, the slab of TaP has rearranged, moving an atom of Ta by 2.0 Å. Its bare levels are that slab's, and the work is measured against it.", "The new slab is one more start, and not a search of the face's reconstructions, and the second joined cell is one more placing. A lower joined cell would have a higher work, and could have another line-up and dipole. The comparison with measurements had each search's own bare slabs and joined cell, so it doesn't test a work that is found this way."]}, "run_times": ["structure search with the learned potential PET-MAD and D3 (250 atoms): 815 s on 16 vCPUs (AMD EPYC).", "r²SCAN+rVV10 potentials and edges of a bulk crystal in our DFT code (20 atoms): 27 s on 16 vCPUs (AMD EPYC).", "HSE06 band edges of a bulk crystal in our DFT code (20 atoms): 43 s on 16 vCPUs (AMD EPYC).", "r²SCAN+rVV10 relaxation of a slab in our DFT code, 3 runs (120 to 250 atoms): 234 to 3,603 s each on 16 vCPUs (AMD EPYC, Intel Xeon).", "r²SCAN+rVV10 single point of a slab in our DFT code (250 atoms): 831 s on 60 vCPUs (AMD EPYC).", "r²SCAN+rVV10 single point of a slab in our DFT code, 2 runs (120 to 130 atoms): 203 to 340 s each on 16 vCPUs (AMD EPYC).", "r²SCAN+rVV10 single point of a slab in our DFT code, 2 runs (250 atoms): 858 to 1,053 s each on 60 vCPUs (AMD EPYC).", "r²SCAN+rVV10 single point of a slab in our DFT code, 3 runs (120 to 130 atoms): 168 to 463 s each on 16 vCPUs (AMD EPYC, Intel Xeon).", "potentials and band edges of a bulk crystal in our DFT code, in r²SCAN+rVV10 (20 atoms): 22 s on 16 vCPUs (Intel Xeon).", "r²SCAN+rVV10 relaxation of a slab in our DFT code (130 atoms): 250 s on 16 vCPUs (AMD EPYC).", "search of a film's placings with the learned potential PET-MAD and D3 (250 atoms): 161 s on 16 vCPUs (AMD EPYC).", "r²SCAN+rVV10 relaxation of a slab in our DFT code (250 atoms): 1,985 s on 32 vCPUs (AMD EPYC).", "HSE06 band edges of Sb₂Se₃, at listed points and over the zone, in our DFT code (20 atoms): 54 s on 16 vCPUs (Intel Xeon)."]}